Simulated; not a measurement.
{"formula": "HgSc(CO3)2", "space_group": "P-1", "property": "band gap", "method": {"name": "HSE06, without phonons or spin–orbit coupling, but for the values that name the coupling", "program": "dft", "known_error": "In our tests on 150 semiconductors to which it gave 1 to 4 eV, HSE06 missed the measured gap by 0.3 eV on average, and was up to about 1 eV too narrow in ionic ones."}, "notes": ["HSE06's band edges were sought on its k-mesh, at points where the ground state's bands lie at or near their edges, and where its own levels pointed to a narrower gap. So a place that symmetry doesn't fix is usually taken from those bands, and is only rough.", "The change that spin–orbit coupling makes to the gap is from HSE06 made self-consistent with it.", "Coordinates of k are in the reciprocal axes of the conventional cell."], "structure": {"cell": {"a": 6.165, "b": 6.37, "c": 6.583, "alpha": 74.79, "beta": 88.84, "gamma": 80.32}, "sites": [["Hg", "2i", 0.1175, 0.0887, 0.3479], ["Sc", "2i", 0.3146, 0.3433, 0.7747], ["C", "2i", 0.1992, 0.5942, 0.2893], ["C", "2i", 0.4336, 0.8166, 0.8083], ["O", "2i", 0.0219, 0.627, 0.181], ["O", "2i", 0.238, 0.4331, 0.4565], ["O", "2i", 0.3371, 0.6647, 0.7837], ["O", "2i", 0.3416, 0.0168, 0.7559], ["O", "2i", 0.3413, 0.7225, 0.2322], ["O", "2i", 0.3624, 0.2343, 0.1126]], "relaxed_in": "r²SCAN", "starting_structure": "a guess, made by putting other elements into another crystal's structure, and relaxing or resizing it with learned potentials"}, "values": {"band_gap_eV": 3.72, "gap_type": "indirect", "valence_top_at": "zone-boundary point k = (0.5, 0, 0)", "conduction_bottom_at": "near k = (0.39, 0.29, −0.35)", "least_direct_gap_eV": 3.76, "least_direct_gap_at": "zone-boundary point k = (0.5, 0, 0)", "band_gap_with_spin_orbit_eV": 3.73, "least_direct_gap_with_spin_orbit_eV": 3.77}, "ground_state": {"method": "r²SCAN", "program": "dft", "energy_above_hull_meV_per_atom": 0, "band_gap_eV": 2.88, "band_gap_with_spin_orbit_eV": 2.88, "magnetic_order": "none"}, "run_times": {"this_property": ["HSE06 single point with band energies, 2 runs (20 atoms): 26 s (18 k-points, bands at 2 k-points) and 28 s (48 k-points, bands at 5 k-points) on 16 vCPUs.", "HSE06+SOC single point with band energies (20 atoms, 18 k-points, bands at 2 k-points): 76 s on 16 vCPUs (AMD EPYC).", "Together these used 35 vCPU-minutes."]}}